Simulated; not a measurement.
{"material": "amorphous Si₈₅Ta₁₅ oxynitride with 29% N", "family": "silicate, aluminate and oxynitride glasses", "design": {"Al": 0, "Mg": 0, "Sr": 0, "La": 0, "Y": 0, "Sc": 0, "Ta": 15, "Ti": 0, "nitrogen": 29}, "nominal_atomic_percent": {"Si": 30.23, "Ta": 5.33, "O": 45.75, "N": 18.69}, "method": "One small cell of this glass, which a learned potential quenched from the melt. r²SCAN in the DFT code relaxed the atoms without spin, in a cell whose volume the potential had set, and HSE06 was run on the result. A gap lies between a cell's highest filled and lowest empty levels at Γ, so tail and defect states count. The formation energy is from the elements' crystals and O₂ and N₂ molecules, with no correction. The quench is many orders of magnitude faster than any real melt's, and the glass has no hydrogen or pores, so a deposited film may be denser or lighter. This composition may crystallise, unmix or lose nitrogen when it is really melted.", "check_against_measurements": "None of these values has been checked against measurements.", "atoms_in_the_cell": {"N": 14, "O": 35, "Si": 23, "Ta": 4}, "shows_crystalline_order": false, "formation_energy_ev_per_atom": -2.257, "r2scan_gap_ev": 3.321, "hse06_gap_ev": 4.331, "relaxation": {"converged": true, "steps": 11, "energy_change_ev": -0.279, "largest_force_left_ev_per_angstrom": 0.018}, "structure_from_the_learned_potential": {"cubic_cell_side_angstrom": 10.163, "positions_angstrom": {"N": [[4.891, 2.585, 9.158], [7.534, 7.995, 2.343], [4.901, 6.452, 2.453], [5.882, 2.534, 6.435], [0.716, 9.12, 8.46], [2.447, 7.617, 3.724], [9.106, 0.448, 6.717], [1.244, 6.568, 9.1], [0.753, 4.319, 7.614], [1.259, 9.518, 5.664], [4.413, 3.363, 1.66], [5.72, 5.098, 0.218], [1.068, 6.706, 6.122], [3.396, 4.85, 8.625]], "O": [[5.705, 8.287, 0.468], [4.938, 9.637, 8.494], [9.446, 8.334, 0.212], [0.258, 2.181, 1.648], [7.355, 9.884, 9.25], [6.801, 0.792, 4.37], [9.28, 3.772, 9.786], [2.999, 2.864, 7.085], [0.089, 1.438, 4.279], [9.71, 1.338, 9.464], [6.984, 2.616, 0.686], [9.047, 9.341, 4.296], [1.847, 8.27, 0.87], [5.299, 0.668, 0.722], [3.733, 7.474, 9.21], [3.101, 8.435, 6.882], [1.679, 2.902, 9.604], [6.863, 7.799, 5.267], [2.68, 0.586, 7.928], [8.679, 6.008, 0.893], [2.3, 2.315, 3.171], [8.261, 3.505, 7.223], [5.416, 8.97, 3.126], [4.456, 6.55, 5.147], [7.352, 4.445, 2.731], [5.543, 7.277, 7.321], [3.283, 4.763, 3.573], [4.701, 2.415, 4.071], [4.643, 0.475, 5.917], [6.121, 4.709, 7.956], [0.035, 7.576, 2.542], [9.103, 5.918, 7.936], [1.348, 10.014, 2.654], [3.024, 5.653, 0.899], [6.702, 5.213, 5.678]], "Si": [[3.724, 6.371, 3.714], [5.877, 9.691, 9.88], [5.828, 7.835, 2.025], [1.854, 9.555, 7.272], [9.928, 0.16, 5.271], [8.916, 7.467, 1.542], [6.765, 3.929, 6.707], [0.585, 6.08, 7.541], [2.832, 6.166, 9.533], [5.576, 1.558, 5.096], [3.637, 3.187, 3.17], [4.992, 4.321, 8.999], [9.305, 4.295, 8.148], [4.498, 5.124, 1.407], [0.99, 1.423, 2.93], [5.909, 6.619, 5.86], [5.367, 2.298, 0.627], [4.367, 8.164, 7.924], [2.183, 3.693, 8.219], [0.811, 8.064, 9.773], [0.229, 2.557, 0.081], [1.456, 8.39, 2.464], [1.772, 7.904, 5.32]], "Ta": [[7.494, 4.48, 1.006], [7.194, 9.1, 3.994], [9.097, 10.087, 8.461], [4.309, 1.574, 7.522]]}}, "structure_relaxed_by_dft": {"cubic_cell_side_angstrom": 10.163, "positions_angstrom": {"N": [[4.846, 2.606, 9.18], [7.526, 7.975, 2.354], [4.833, 6.467, 2.437], [5.921, 2.455, 6.502], [0.684, 9.07, 8.388], [2.401, 7.626, 3.658], [9.195, 0.483, 6.777], [1.266, 6.56, 9.054], [0.819, 4.315, 7.539], [1.274, 9.518, 5.635], [4.394, 3.371, 1.69], [5.645, 5.136, 0.216], [1.041, 6.707, 6.06], [3.434, 4.878, 8.56]], "O": [[5.705, 8.326, 0.513], [4.944, 9.629, 8.539], [9.431, 8.324, 0.165], [0.332, 2.27, 1.644], [7.341, 9.951, 9.289], [6.765, 0.727, 4.412], [9.333, 3.742, 9.693], [3.078, 2.856, 7.047], [0.071, 1.459, 4.259], [9.82, 1.27, 9.543], [6.969, 2.675, 0.704], [9.03, 9.342, 4.384], [1.84, 8.303, 0.813], [5.301, 0.697, 0.771], [3.79, 7.425, 9.313], [3.114, 8.422, 7.009], [1.731, 2.908, 9.557], [6.855, 7.732, 5.308], [2.639, 0.594, 7.92], [8.742, 5.999, 0.901], [2.346, 2.279, 3.258], [8.35, 3.486, 7.083], [5.408, 8.931, 3.183], [4.41, 6.595, 5.134], [7.109, 4.642, 2.617], [5.495, 7.212, 7.354], [3.269, 4.775, 3.594], [4.764, 2.494, 4.123], [4.546, 0.502, 5.898], [6.314, 4.598, 8.088], [0.027, 7.66, 2.524], [9.146, 5.879, 7.881], [1.328, 10.051, 2.61], [2.957, 5.594, 0.891], [6.56, 5.147, 5.724]], "Si": [[3.683, 6.387, 3.706], [5.891, 9.729, 9.927], [5.808, 7.833, 2.052], [1.88, 9.521, 7.256], [9.945, 0.198, 5.282], [8.914, 7.466, 1.529], [6.8, 3.868, 6.734], [0.613, 6.061, 7.49], [2.831, 6.14, 9.533], [5.562, 1.534, 5.128], [3.659, 3.199, 3.214], [5.016, 4.332, 8.979], [9.366, 4.259, 8.064], [4.447, 5.113, 1.424], [1.007, 1.464, 2.931], [5.845, 6.594, 5.882], [5.37, 2.328, 0.639], [4.36, 8.141, 8.008], [2.235, 3.688, 8.171], [0.799, 8.045, 9.724], [0.288, 2.578, 0.051], [1.454, 8.436, 2.394], [1.638, 7.895, 5.193]], "Ta": [[7.434, 4.552, 0.935], [7.187, 9.05, 4.042], [9.127, 10.079, 8.502], [4.308, 1.536, 7.552]]}}, "run_times": ["a learned potential's quench at 7 K/ps in LAMMPS, 4 melts to a run, 4 runs (397 to 402 atoms): 3,933 to 5,112 s each on 4 vCPUs (AMD EPYC).", "a learned potential's quench of 6 small cells in LAMMPS (76 atoms): 317 s on 4 vCPUs (AMD EPYC).", "r²SCAN relaxation, 6 runs (76 to 84 atoms): 29 to 123 s each on 16 vCPUs (AMD EPYC, Intel Xeon).", "r²SCAN single point, 6 runs (76 to 84 atoms): 6 to 18 s each on 16 vCPUs (AMD EPYC, Intel Xeon).", "HSE06 single point, 6 runs (76 to 84 atoms): 12 to 41 s each on 16 vCPUs (AMD EPYC, Intel Xeon)."]}